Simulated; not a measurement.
{"formula": "Fr2NaAlAs2", "space_group": "Ibam", "property": "orbital make-up of the electronic states", "method": {"name": "r²SCAN+rVV10, with Löwdin's projections of the states", "program": "our DFT code", "known_error": "In our tests on 61 crystals, our DFT code and VASP agreed within 0.05 eV on a centre and 1 point on a share nine times in ten, but another choice of orbitals often changes a share by 10 to 60% of itself, and typically moves a centre by 0.1 eV, or by 0.3 for an early metal's d and 0.7 for a metal's p."}, "notes": ["Our DFT code projects the states on free atoms' orbitals, made orthogonal by Löwdin's method, and our own script averages over energy, so counts and shares are approximate.", "A shell's centre is the mean energy of the middle 80% of its filled states, over all its element's atoms, and its marks are the means around their 10% and 90% points. Its count includes its share of the bonds, so a formally empty shell has one too.", "Energies are from the valence-band top, and states are counted down to −17 eV. A shell may have gaps between its marks, so its centre is a mean and needn't be a level. Weight in a distant band can pull a mark far out, and the centre too.", "The shares of the highest filled and the lowest empty state are means over any states that are degenerate with them. Those within 0.3 eV can differ, since a flatter band nearby can outweigh that state.", "The values leave out spin–orbit coupling.", "The remaining notes are on the crystal's structure and ground state.", "Nearly all the compounds of Fr from which the hull is built are copies of like elements' compounds, so a missing competing phase is likelier than usual.", "The gap in r²SCAN+rVV10 is typically 20 to 30% too narrow, by our tests."], "caution": "Some of these results are doubtful; see the notes after them.", "values": {"filled_shells": {"Al 3p": {"electrons_per_atom": 1.9, "centre_eV": null, "lower_mark_eV": null, "upper_mark_eV": -1.1}, "As 4s": {"electrons_per_atom": 1.6, "centre_eV": -9.6, "lower_mark_eV": -10.8, "upper_mark_eV": -5.6}, "As 4p": {"electrons_per_atom": 4.4, "centre_eV": -1.36, "lower_mark_eV": -3.8, "upper_mark_eV": -0.2}}, "shares_within_0.3_eV_of_the_valence_band_top_percent": {"As 4p": 92, "Al 3p": 1, "the rest": 7}, "shares_within_0.3_eV_of_the_conduction_band_bottom_percent": {"As 4s": 25, "As 4p": 7, "the rest": 68}, "shares_of_the_highest_filled_state_percent": {"As 4p": 95, "the rest": 5}, "shares_of_the_lowest_empty_state_percent": {"As 4s": 28, "the rest": 72}}, "structure": {"cell": {"a": 6.877, "b": 16.785, "c": 6.582}, "sites": [["Fr", "8j", 0.226, 0.1752, 0], ["Na", "4a", 0, 0, 0.25], ["Al", "4b", 0.5, 0, 0.25], ["As", "8j", 0.1998, 0.4191, 0]], "relaxed_in": "r²SCAN+rVV10", "starting_structure": "a guess, made by putting other elements into another crystal's structure, with its cell estimated from like compounds, by learned potentials and a fit to DFT's volumes"}, "ground_state": {"method": "r²SCAN+rVV10", "program": "our DFT code", "energy_above_hull_meV_per_atom": 0, "magnetic_order": "none"}, "notes_on_the_results": {"notes": ["Part of Al 3p lies far down, among the s bands, which pull its lower mark down to −10.1 eV, and can pull its centre too, which comes out at −4.43 eV, so neither is given as a value.", "The rest of the states lies in shells that aren't named, such as most elements' outer s, or in no orbital, as between the atoms. At the conduction-band bottom it is so large that the named shells are a poor description. Most metals' empty p shells aren't projected on, so their neighbours' counts and shares take in part of that weight."]}, "run_times": {"this_property": ["Our DFT code, r²SCAN+rVV10 single point with density of states (12 atoms, 4×4×4 k-mesh, 9×9×9 k-mesh for the density of states): 58 s on 16 vCPUs (Intel Xeon)."]}}